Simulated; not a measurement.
{"series": "The Σ59 (7-13)[11-2] symmetric tilt boundary in CsCl type crystals", "what_changes": "the crystal", "about": "These values are gathered from the members' own records, and the series may have further members that aren't given here. A pair of members is compared in the methods that have both. The methods disagree on it if two put it in opposite orders, each by more than any stated margin, and it's otherwise too close to tell if one is within that margin. Signs are counted likewise. A percentage is null where the mean size is within the margin. Agreement between methods doesn't show that they're right.", "quantities": [{"quantity": "the boundary's energy, in J/m²", "methods_and_checks": [{"for": ["CoAl"], "about": "DFT at 0 K in the DFT code, on the lowest form that a search with potentials found, but for any that was set aside. The boundary has the crystal's own composition. The parted faces keep the boundary's repeat, with no larger reconstruction, and may keep part of the boundary. A larger repeat or a further search may find a weaker cut. Our energies of conducting compounds' boundaries have no lab check, as we found no usable measurement."}, {"for": ["IrAl", "NiAl", "RhAl", "RuAl"], "about": "DFT at 0 K in the DFT code, on the lowest form that a search with potentials found, but for any that was set aside. r²SCAN relaxed it, and PBEsol and RPBE are single points, scaled to their own bulk volumes. The boundary has the crystal's own composition. The parted faces keep the boundary's repeat, with no larger reconstruction, and may keep part of the boundary. A larger repeat or a further search may find a weaker cut. Our energies of conducting compounds' boundaries have no lab check, as we found no usable measurement."}], "members": [{"member": "CoAl"}, {"member": "IrAl", "r²SCAN": 1.613, "PBEsol": 1.57, "RPBE": 1.366}, {"member": "NiAl", "r²SCAN": 1.327, "PBEsol": 1.223, "RPBE": 1.097}, {"member": "RhAl", "r²SCAN": 1.704, "PBEsol": 1.668, "RPBE": 1.451}, {"member": "RuAl", "note": "The grains are distorted even in their middles (an atom's neighbours lie up to 0.14 Å from their places), so the two boundaries interact. ", "r²SCAN": 1.746, "PBEsol": 1.749, "RPBE": 1.557}]}, {"quantity": "the work of separation, in J/m²", "methods_and_checks": [{"for": ["CoAl"], "about": "DFT at 0 K in the DFT code, on the lowest form that a search with potentials found, but for any that was set aside. The boundary has the crystal's own composition. The parted faces keep the boundary's repeat, with no larger reconstruction, and may keep part of the boundary. A larger repeat or a further search may find a weaker cut. Our energies of conducting compounds' boundaries have no lab check, as we found no usable measurement."}, {"for": ["IrAl", "NiAl", "RhAl", "RuAl"], "about": "DFT at 0 K in the DFT code, on the lowest form that a search with potentials found, but for any that was set aside. r²SCAN relaxed it, and PBEsol and RPBE are single points, scaled to their own bulk volumes. The boundary has the crystal's own composition. The parted faces keep the boundary's repeat, with no larger reconstruction, and may keep part of the boundary. A larger repeat or a further search may find a weaker cut. Our energies of conducting compounds' boundaries have no lab check, as we found no usable measurement."}], "members": [{"member": "CoAl"}, {"member": "IrAl", "r²SCAN": 3.45, "PBEsol": 3.66, "RPBE": 2.86}, {"member": "NiAl", "r²SCAN": 3.33, "PBEsol": 3.5, "RPBE": 2.68}, {"member": "RhAl", "r²SCAN": 3.13, "PBEsol": 3.36, "RPBE": 2.56}, {"member": "RuAl", "note": "The grains are distorted even in their middles (an atom's neighbours lie up to 0.14 Å from their places), so the two boundaries interact. ", "r²SCAN": 3.61, "PBEsol": 3.92, "RPBE": 3.11}]}, {"quantity": "the excess volume, in Å³/Å²", "methods_and_checks": [{"for": ["CoAl"], "about": "DFT at 0 K in the DFT code, on the lowest form that a search with potentials found, but for any that was set aside. The boundary has the crystal's own composition. The parted faces keep the boundary's repeat, with no larger reconstruction, and may keep part of the boundary. A larger repeat or a further search may find a weaker cut. Our energies of conducting compounds' boundaries have no lab check, as we found no usable measurement."}, {"for": ["IrAl", "NiAl", "RhAl", "RuAl"], "about": "DFT at 0 K in the DFT code, on the lowest form that a search with potentials found, but for any that was set aside. r²SCAN relaxed it, and PBEsol and RPBE are single points, scaled to their own bulk volumes. The boundary has the crystal's own composition. The parted faces keep the boundary's repeat, with no larger reconstruction, and may keep part of the boundary. A larger repeat or a further search may find a weaker cut. Our energies of conducting compounds' boundaries have no lab check, as we found no usable measurement."}], "members": [{"member": "CoAl"}, {"member": "IrAl", "r²SCAN": 0.52}, {"member": "NiAl", "r²SCAN": 0.35}, {"member": "RhAl", "r²SCAN": 0.49}, {"member": "RuAl", "note": "The grains are distorted even in their middles (an atom's neighbours lie up to 0.14 Å from their places), so the two boundaries interact. ", "r²SCAN": 0.31}]}]}